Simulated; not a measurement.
{"material": "Pbam Ca₂SnO₄(101) on P2₁/m ZrSe₃(001)", "family": "junctions of semiconductors and insulators", "design": {"substrate": "ZrSe3", "film": "Ca2SnO4", "fit": 1}, "method": "One abrupt interface between two stoichiometric slabs in vacuum, at 0 K, with the film strained to the substrate. Indices are on the axes of each space group's standard setting. Each crystal was relaxed beforehand in r²SCAN+rVV10 in VASP. The learned potential PET-MAD ranked its faces and endings, and with D3 chose the arrangement, and but for magnetic metals and some other magnets set the film's thinning and inner displacements and each slab's far face, which DFT holds as they are. r²SCAN+rVV10 in our DFT code (PAW, 480 eV, dipole correction) relaxed up to 6 Å on each side of the interface, and the same atoms of each slab alone, for up to three pairs of endings. The values are those of the pair with the highest work of separation less the cost of its two cuts, which is the potential's less what the bare slabs gain in DFT. Band edges are those of the unstrained bulk crystals in HSE06, plus any spin–orbit shift from r²SCAN in VASP, lined up by the atoms' potentials in each slab's middle, and followed to the interface along any field there.", "check_against_measurements": {"summary": "The valence offsets were compared with published measurements on 103 pairs, whatever face was measured, and the conduction offsets on 40, many of them derived from measured gaps. They were 0.91 and 0.93 eV off (root mean square). Half of the valence offsets were within 0.38 eV, but 19 missed by over 1 eV, and the worst by 3.9 eV. Sorted afterwards, those with a face that is said to be made neutral by a partly filled plane, or with a warning of a field, did no better than predicting no change, and those with a gap of over 6 eV were about 1.2 eV off. The work and the dipole are unchecked. About a fifth of the library was added after this comparison: most of its magnets, ordered alloys and semimetals, every crystal of over 24 atoms, and those with Pr, Nd or a noble gas.", "properties": {"valence offset": {"bar": "missed, with a mean error in a change of 0.92 eV, against a bar of 0.35 and 1.76 for predicting no change", "least_change_taken_as_resolved": "0.95 eV"}, "conduction offset": {"bar": "missed, with a mean error in a change of 0.70 eV, against a bar of 0.35 and 1.42 for predicting no change", "least_change_taken_as_resolved": "0.95 eV"}}}, "warnings": ["Nothing tests how far the two crystals would react in time, or whether this interface could be grown. Other faces, endings or oxygen contents can give very different values."], "caution": "Some of these results are doubtful; see the notes after them.", "substrate": {"formula": "ZrSe3", "space_group": "P2_1/m", "lattice_lengths_A": [5.418, 3.761, 9.544], "face": "(001)", "cells_in_the_ending": 1, "outer_planes_before_relaxing": "Se₂, Zr at 1.7 Å, Se at 2.6 Å", "on_the_relaxed_bare_face": "each element's outermost atom lies at a depth of 0.0 Å for Se and 1.6 Å for Zr", "hse06_gap_eV": 0.95, "r2scan_rvv10_gap_without_spin_orbit_coupling_eV": 0.56, "spin_orbit_coupling_included": true, "bare_ionisation_energy_eV": 5.69, "bare_electron_affinity_eV": 4.75}, "film": {"formula": "Ca2SnO4", "space_group": "Pbam", "lattice_lengths_A": [5.748, 9.68, 3.268], "face": "(101)", "cells_in_the_ending": 1, "outer_planes_before_relaxing": "O, CaO at 0.5 Å, CaSn at 0.9 Å, O₂ at 1.3 Å (the cut goes through a plane of O₃, and leaves it partly filled, with O)", "on_the_relaxed_bare_face": "each element's outermost atom lies at a depth of 0.0 Å for O, 0.3 Å for Ca and 0.6 Å for Sn", "note": "The lattice lengths are the unstrained crystal's, and the bare levels the strained film's.", "hse06_gap_eV": 4.47, "r2scan_rvv10_gap_without_spin_orbit_coupling_eV": 3.46, "spin_orbit_coupling_included": true, "bare_ionisation_energy_eV": 6.46, "bare_electron_affinity_eV": 1.98}, "fit": "1 cell of Ca₂SnO₄(101) on 3 of ZrSe₃(001), with [10-1] along [1-10], in 61.1 Å² and 163 atoms; the film is strained by −0.1% and −4.4% in the plane and +1.9% along its normal", "values": {"valence_offset_eV": -0.74, "conduction_offset_eV": 2.79, "work_of_separation_J_per_m2": 0.36, "shortest_distance_across_A": 2.95, "interface_dipole_eV": 0.03, "alignment": "straddling (type I), with the lower conduction edge in ZrSe₃ and the higher valence edge in ZrSe₃"}, "standard_errors": {}, "definitions": {"valence_offset_eV": "The film's valence edge less the substrate's.", "conduction_offset_eV": "The film's conduction edge less the substrate's.", "work_of_separation_J_per_m2": "The energy to part the interface into two relaxed slabs, with the film still strained.", "shortest_distance_across_A": "The shortest distance between an atom of the substrate and one of the film.", "interface_dipole_eV": "How far joining raises the film's levels against the substrate's, from where a common vacuum level puts them."}, "search": ["the learned potential PET-MAD, with D3's dispersion, relaxed 32 placings, and has a work of separation of 0.47 J/m² for this one", "ZrSe₃ ends, before relaxing and in one cell of its face, in Se₂, Zr at 1.7 Å, Se at 2.6 Å", "Ca₂SnO₄ ends, before relaxing and in one cell of its face, in O, CaO at 0.5 Å, CaSn at 0.9 Å, O₂ at 1.3 Å (the cut goes through a plane of O₃, and leaves it partly filled, with O)"], "other_endings": [], "bonding": "shortest distance across 2.95 Å (O–Se, the film's atom first); contacts within 1.17 times their covalent radii and 0.7 Å of both atoms' shortest: Ca–Se 4.9 per nm² at 3.12–3.42 Å", "structure": {"cell_A": [[3.761, 5.418, 0.0], [-7.522, 5.418, 0.0], [0.0, 0.0, 60.48]], "symbols": "Se Se Zr Se Se Zr Se Se Se Se Zr Se Se Zr Se Se Se Se Zr Se Se Zr Se Se Se Se Zr Se Se Zr Se Se Se Se Zr Se Se Zr Se Se Se Se Zr Se Se Zr Se Se Se Se Zr Se Se Zr Se Se Se Se Zr Se Se Zr Se Se Se Se Zr Se Se Zr Se Se O O Ca Sn Ca O O O O Ca Sn Ca O O O O Ca Sn Ca O O O O Ca Sn Ca O O O O Ca Sn Ca O O O O Ca Sn Ca O O O O Ca Sn Ca O O O O Ca Sn Ca O O O O Ca Sn Ca O O O O Ca Sn Ca O O O O Ca Sn Ca O O O O Ca Sn Ca O O O O Ca Sn Ca O O", "substrate_atoms": 72, "positions_from_the_learned_potential_A": [[-6.58, 5.23, 7.26], [-2.83, 7.57, 7.28], [-0.94, 6.4, 8.9], [-4.7, 3.69, 9.89], [-2.82, 6.4, 10.88], [-2.82, 9.11, 11.87], [-0.94, 7.91, 13.47], [-4.7, 4.84, 13.53], [-2.82, 6.47, 16.71], [-2.82, 8.83, 16.77], [-0.94, 7.63, 18.37], [-4.7, 4.92, 19.34], [-2.82, 7.63, 20.36], [-6.58, 4.92, 21.33], [-4.7, 3.72, 22.94], [-0.94, 6.08, 22.99], [-2.82, 7.71, 26.17], [-2.82, 10.06, 26.23], [-4.7, 3.45, 27.84], [-0.94, 6.16, 28.83], [-2.83, 8.86, 29.82], [-2.85, 6.17, 30.8], [-4.73, 4.97, 32.44], [-0.92, 7.34, 32.4], [0.94, 5.23, 7.26], [0.93, 2.16, 7.28], [-4.7, 6.4, 8.9], [-4.7, 9.11, 9.89], [-6.58, 6.4, 10.88], [0.94, 3.69, 11.87], [-4.7, 7.91, 13.47], [2.82, 4.84, 13.53], [-6.58, 6.47, 16.71], [0.94, 3.41, 16.77], [-4.7, 7.63, 18.37], [2.82, 4.92, 19.34], [0.94, 2.21, 20.36], [0.94, 4.92, 21.33], [-4.7, 9.14, 22.94], [-4.7, 6.08, 22.99], [0.94, 2.29, 26.17], [0.94, 4.64, 26.23], [-4.7, 8.86, 27.84], [-4.7, 6.15, 28.81], [0.95, 3.45, 29.82], [-6.57, 6.16, 30.79], [2.81, 5.03, 32.48], [-4.68, 7.31, 32.52], [-2.82, 5.23, 7.26], [-2.83, 2.16, 7.28], [-0.94, 0.98, 8.9], [-0.94, 3.69, 9.89], [0.94, 6.4, 10.88], [-2.82, 3.69, 11.87], [-0.94, 2.49, 13.47], [-0.94, 4.84, 13.53], [0.94, 6.47, 16.71], [-2.82, 3.41, 16.77], [-0.94, 2.21, 18.37], [-0.94, 4.92, 19.34], [-2.82, 2.21, 20.36], [-2.82, 4.92, 21.33], [-0.94, 3.72, 22.94], [2.82, 6.08, 22.99], [-2.82, 2.29, 26.17], [-2.82, 4.64, 26.23], [-0.94, 3.45, 27.84], [-0.93, 0.73, 28.81], [-2.82, 3.45, 29.82], [0.97, 6.15, 30.79], [-0.99, 4.99, 32.44], [-0.89, 1.96, 32.3], [-2.23, 3.49, 53.22], [-1.17, 7.37, 53.14], [-0.17, 3.04, 52.91], [0.68, 7.19, 52.59], [-2.51, 5.64, 52.67], [-1.19, 1.05, 52.44], [-4.06, 7.72, 52.0], [0.12, 5.13, 51.94], [-4.38, 4.81, 51.63], [2.45, 4.38, 51.52], [-5.3, 6.44, 51.05], [-1.99, 8.43, 51.24], [0.95, 2.57, 50.95], [0.5, 7.54, 50.54], [-6.91, 5.14, 50.43], [-2.12, 6.2, 50.3], [-0.96, 1.68, 50.04], [-0.25, 5.66, 49.88], [-3.26, 4.26, 49.64], [1.65, 5.16, 49.45], [-4.86, 6.41, 49.05], [-0.96, 3.82, 49.02], [-1.49, 8.85, 48.82], [1.46, 3.04, 48.59], [-6.37, 5.03, 48.37], [-2.83, 7.07, 48.2], [0.07, 1.26, 47.99], [-0.45, 6.24, 47.77], [-4.08, 9.14, 47.59], [-3.06, 4.89, 47.35], [1.86, 5.81, 47.17], [-1.17, 4.38, 46.96], [-0.45, 8.38, 46.74], [0.72, 3.87, 46.56], [-5.79, 5.03, 46.32], [-1.89, 2.52, 46.15], [-2.42, 7.51, 45.9], [0.56, 1.69, 45.73], [-3.51, 9.14, 45.51], [-3.82, 5.75, 45.28], [2.92, 5.35, 45.11], [-1.37, 4.92, 44.87], [-4.99, 7.82, 44.7], [-3.98, 3.57, 44.45], [0.95, 4.49, 44.27], [-2.09, 3.06, 44.06], [-1.36, 7.05, 43.84], [-0.2, 2.55, 43.66], [-2.94, 9.13, 43.42], [0.95, 6.62, 43.25], [-3.33, 6.18, 43.01], [-0.36, 0.37, 42.83], [-4.43, 7.81, 42.61], [-4.74, 4.42, 42.39], [2.0, 4.03, 42.22], [-2.28, 3.59, 41.97], [-5.91, 6.5, 41.8], [-1.13, 7.66, 41.56], [0.03, 3.16, 41.38], [0.75, 7.15, 41.16], [-2.28, 5.73, 40.95], [-1.12, 1.23, 40.77], [-3.86, 7.81, 40.53], [0.03, 5.31, 40.36], [-4.24, 4.86, 40.14], [2.42, 4.46, 39.91], [-5.33, 6.5, 39.74], [-1.87, 8.5, 39.52], [1.07, 2.68, 39.31], [0.54, 7.72, 39.1], [-6.83, 5.12, 39.08], [-2.07, 6.38, 38.67], [-0.92, 1.87, 38.47], [-0.17, 5.89, 38.24], [-3.21, 4.45, 38.06], [1.7, 5.34, 37.84], [-4.79, 6.39, 37.69], [-0.9, 4.0, 37.59], [-1.37, 8.96, 37.16], [1.57, 3.09, 36.89], [-6.4, 5.09, 37.07], [-2.86, 7.16, 36.56], [0.2, 1.3, 36.49], [-0.51, 6.41, 36.19], [-3.91, 9.22, 36.16], [-2.97, 5.07, 35.72], [2.08, 5.89, 35.48], [-1.09, 4.38, 35.54], [-4.01, 3.11, 35.17], [0.77, 4.12, 35.02], [-1.94, 2.64, 35.0]], "relaxed_positions_A": [[-6.58, 5.23, 7.26], [-2.83, 7.57, 7.28], [-0.94, 6.4, 8.9], [-4.7, 3.69, 9.89], [-2.82, 6.4, 10.88], [-2.82, 9.11, 11.87], [-0.94, 7.91, 13.47], [-4.7, 4.84, 13.53], [-2.82, 6.47, 16.71], [-2.82, 8.83, 16.77], [-0.94, 7.63, 18.37], [-4.7, 4.92, 19.34], [-2.82, 7.63, 20.36], [-6.58, 4.92, 21.33], [-4.7, 3.72, 22.94], [-0.94, 6.08, 22.99], [-2.82, 7.71, 26.17], [-2.82, 10.06, 26.23], [-4.7, 3.45, 27.84], [-0.95, 6.16, 28.81], [-2.83, 8.86, 29.83], [-2.84, 6.16, 30.79], [-4.71, 4.98, 32.44], [-0.94, 7.34, 32.4], [0.94, 5.23, 7.26], [0.93, 2.16, 7.28], [-4.7, 6.4, 8.9], [-4.7, 9.11, 9.89], [-6.58, 6.4, 10.88], [0.94, 3.69, 11.87], [-4.7, 7.91, 13.47], [2.82, 4.84, 13.53], [-6.58, 6.47, 16.71], [0.94, 3.41, 16.77], [-4.7, 7.63, 18.37], [2.82, 4.92, 19.34], [0.94, 2.21, 20.36], [0.94, 4.92, 21.33], [-4.7, 9.14, 22.94], [-4.7, 6.08, 22.99], [0.94, 2.29, 26.17], [0.94, 4.64, 26.23], [-4.7, 8.86, 27.84], [-4.7, 6.16, 28.8], [0.95, 3.45, 29.82], [-6.59, 6.16, 30.79], [2.81, 5.03, 32.48], [-4.7, 7.33, 32.47], [-2.82, 5.23, 7.26], [-2.83, 2.16, 7.28], [-0.94, 0.98, 8.9], [-0.94, 3.69, 9.89], [0.94, 6.4, 10.88], [-2.82, 3.69, 11.87], [-0.94, 2.49, 13.47], [-0.94, 4.84, 13.53], [0.94, 6.47, 16.71], [-2.82, 3.41, 16.77], [-0.94, 2.21, 18.37], [-0.94, 4.92, 19.34], [-2.82, 2.21, 20.36], [-2.82, 4.92, 21.33], [-0.94, 3.72, 22.94], [2.82, 6.08, 22.99], [-2.82, 2.29, 26.17], [-2.82, 4.64, 26.23], [-0.94, 3.45, 27.84], [-0.93, 0.73, 28.79], [-2.82, 3.45, 29.82], [0.97, 6.16, 30.77], [-0.96, 4.98, 32.4], [-0.91, 1.97, 32.3], [-2.23, 3.49, 53.24], [-1.17, 7.37, 53.16], [-0.16, 3.04, 52.93], [0.68, 7.19, 52.6], [-2.51, 5.64, 52.69], [-1.19, 1.05, 52.46], [-4.05, 7.72, 52.01], [0.12, 5.13, 51.95], [-4.38, 4.81, 51.65], [2.46, 4.38, 51.53], [-5.29, 6.44, 51.06], [-1.98, 8.43, 51.26], [0.95, 2.57, 50.97], [0.5, 7.54, 50.56], [-6.91, 5.14, 50.45], [-2.12, 6.2, 50.32], [-0.96, 1.68, 50.06], [-0.24, 5.66, 49.9], [-3.26, 4.26, 49.65], [1.65, 5.16, 49.47], [-4.86, 6.41, 49.06], [-0.95, 3.82, 49.04], [-1.49, 8.85, 48.84], [1.46, 3.04, 48.61], [-6.37, 5.03, 48.39], [-2.83, 7.07, 48.21], [0.07, 1.26, 48.0], [-0.44, 6.24, 47.78], [-4.07, 9.14, 47.61], [-3.05, 4.89, 47.37], [1.87, 5.81, 47.19], [-1.17, 4.38, 46.97], [-0.44, 8.38, 46.76], [0.72, 3.87, 46.58], [-5.78, 5.03, 46.34], [-1.89, 2.53, 46.16], [-2.41, 7.51, 45.92], [0.56, 1.69, 45.75], [-3.51, 9.14, 45.52], [-3.81, 5.75, 45.3], [2.92, 5.35, 45.13], [-1.36, 4.92, 44.89], [-4.99, 7.82, 44.71], [-3.97, 3.57, 44.47], [0.95, 4.49, 44.29], [-2.09, 3.06, 44.08], [-1.36, 7.05, 43.86], [-0.2, 2.55, 43.68], [-2.94, 9.13, 43.44], [0.95, 6.62, 43.27], [-3.33, 6.18, 43.02], [-0.36, 0.37, 42.85], [-4.43, 7.81, 42.63], [-4.73, 4.42, 42.41], [2.0, 4.03, 42.23], [-2.28, 3.6, 41.99], [-5.91, 6.5, 41.82], [-1.13, 7.67, 41.58], [0.03, 3.16, 41.4], [0.76, 7.15, 41.18], [-2.28, 5.73, 40.96], [-1.12, 1.23, 40.79], [-3.86, 7.81, 40.55], [0.04, 5.31, 40.36], [-4.24, 4.86, 40.15], [2.42, 4.47, 39.94], [-5.33, 6.51, 39.76], [-1.87, 8.49, 39.54], [1.08, 2.69, 39.32], [0.54, 7.71, 39.11], [-6.84, 5.13, 39.08], [-2.07, 6.37, 38.68], [-0.91, 1.85, 38.5], [-0.17, 5.88, 38.26], [-3.22, 4.44, 38.09], [1.71, 5.34, 37.84], [-4.79, 6.39, 37.7], [-0.9, 3.99, 37.6], [-1.37, 8.96, 37.17], [1.57, 3.09, 36.91], [-6.4, 5.09, 37.08], [-2.87, 7.15, 36.6], [0.21, 1.3, 36.49], [-0.51, 6.4, 36.2], [-3.9, 9.23, 36.17], [-2.97, 5.07, 35.71], [2.07, 5.89, 35.53], [-1.09, 4.37, 35.56], [-4.02, 3.1, 35.21], [0.76, 4.12, 35.0], [-1.94, 2.63, 34.98]], "largest_force_eV_per_A": 0.076}, "notes_on_the_results": {"warnings": ["Ca₂SnO₄'s bare levels, and so the dipole, are those of its partly filled plane, and may be far from a real surface's. So may the line-up, where the crystals hardly bond."]}, "run_times": ["structure search with the learned potential PET-MAD and D3 (163 atoms): 345 s on 16 vCPUs (AMD EPYC).", "r²SCAN+rVV10 potentials and edges of a bulk crystal in our DFT code, 2 runs (8 to 14 atoms): 10 to 17 s each on 16 vCPUs (AMD EPYC, Intel Xeon).", "HSE06 band edges of a bulk crystal in our DFT code, 2 runs (8 to 14 atoms): 9 to 13 s each on 16 vCPUs (AMD EPYC).", "r²SCAN+rVV10 relaxation of a slab in our DFT code, 3 runs (72 to 163 atoms): 151 to 1,839 s each on 16 vCPUs (Intel Xeon).", "r²SCAN+rVV10 single point of a slab in our DFT code, 3 runs (72 to 163 atoms): 89 to 647 s each on 16 vCPUs (Intel Xeon)."]}